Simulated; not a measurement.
{"series": "Local modes of Si_Ga–v_Ga in wurtzite GaN, by charge", "what_changes": "the charge", "about": "These values are gathered from the members' own records, and the series may have further members that aren't given here. A pair of members is compared in the methods that have both. The methods disagree on it if two put it in opposite orders, each by more than any stated margin, and it's otherwise too close to tell if one is within that margin. Signs are counted likewise. A percentage is null where the mean size is within the margin. Agreement between methods doesn't show that they're right.", "quantities": [{"quantity": "the harmonic wavenumber of the highest local vibrational mode of the defect's light atoms and their neighbours, in cm⁻¹", "methods_and_checks": ["Plane-wave PAW DFT in VASP, by finite displacements, in cells of 64 to 224 sites. Each method relaxes the defect itself, on one fixed lattice. A mode counts as local only outside the host's phonon bands, so a defect with none may still vibrate faster than one whose mode lies in a gap between them. Another method's value is for the mode that is highest in r²SCAN, though it may not be that method's own highest. It's r²SCAN's value times their ratio, which may be from a smaller cell or fewer k-points. A small v is a vacancy. For modes of heavier atoms, r²SCAN passed a check against 45 measured lines in semiconductors, with none in an oxide. It found no mode for one. Its harmonic values of the rest were 2.0% off on average and 9% at worst, and its changes between defects in one host were 8% off, with the right sign in 269 of the 270 that were over 3%. HSE06 was about 2% off, and PBEsol and RPBE 3 to 4% too low."], "members": [{"member": "-2", "note": "In r²SCAN it lies 27% above the host's phonon bands. The light atom with the largest share is Si (24%), which is nearest to N at 1.69 Å and N at 1.79 Å.", "r²SCAN": 946.0, "HSE06": 953.0, "PBEsol": 925.0, "RPBE": 933.0}, {"member": "-1", "note": "In r²SCAN it lies 26% above the host's phonon bands. The light atom with the largest share is Si (24%), which is nearest to N at 1.69 Å and N at 1.79 Å.", "r²SCAN": 935.0, "HSE06": 939.0}, {"member": "0", "note": "In r²SCAN it lies 25% above the host's phonon bands. The light atom with the largest share is Si (24%), which is nearest to N at 1.70 Å and N at 1.80 Å. Its spin is undecided.", "r²SCAN": 926.0, "HSE06": 930.0, "PBEsol": 909.0, "RPBE": 914.0}], "agreement": {"margin": 10.0, "all methods": {"on_each_member's_sign": {"agree": 3, "disagree": 0}, "on_each_pair's_order": {"agree": 2, "disagree": 0, "too_close_to_tell": 1}}, "HSE06 against r²SCAN": {"on_each_member's_sign": {"agree": 3, "disagree": 0}, "on_each_pair's_order": {"agree": 2, "disagree": 0, "too_close_to_tell": 1}, "mean_difference": 5.0, "mean_absolute_difference_as_percent_of_the_mean_size": 0.5, "mean_absolute_difference_in_changes_between_members_as_percent_of_their_mean_size": 15.0}, "PBEsol against r²SCAN": {"on_each_member's_sign": {"agree": 2, "disagree": 0}, "on_each_pair's_order": {"agree": 1, "disagree": 0}, "mean_difference": -19.0, "mean_absolute_difference_as_percent_of_the_mean_size": 2.0, "mean_absolute_difference_in_changes_between_members_as_percent_of_their_mean_size": 20.0}, "RPBE against r²SCAN": {"on_each_member's_sign": {"agree": 2, "disagree": 0}, "on_each_pair's_order": {"agree": 1, "disagree": 0}, "mean_difference": -12.5, "mean_absolute_difference_as_percent_of_the_mean_size": 1.3, "mean_absolute_difference_in_changes_between_members_as_percent_of_their_mean_size": 5.0}}}]}